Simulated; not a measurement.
{"series": "Wet etching of Si(OH)F₂–OSiH₃ by HF", "what_changes": "the number of explicit waters", "about": "These values are gathered from the members' own records, and the series may have further members that aren't given here. A pair of members is compared in the methods that have both. The methods disagree on it if two put it in opposite orders, each by more than any stated margin, and it's otherwise too close to tell if one is within that margin. Signs are counted likewise. A percentage is null where the mean size is within the margin. Agreement between methods doesn't show that they're right.", "quantities": [{"quantity": "the free-energy barrier at 25 °C, in kJ/mol, as the largest rise from the separate reactants, their complex or an intermediate", "methods_and_checks": ["Each cluster is a free molecule, whose name gives the bond that breaks after a dash, or as atoms 1 and 2 of its SMILES, and one step's rate isn't a film's etch rate. The functionals' values are def2-TZVPD single points by PySCF 2.15.1, in SMD water unless another continuum is named, on B3LYP-D4's structures, which a learned potential proposed, and with B3LYP-D4's vibrations. Any CCSD(T) is Psi4 1.11's DLPNO, with MP2's correction to the basis limit and ωB97M-V's solvation. The separate reactants are the cluster alone, and the etchant with its waters, each at 1 mol/L but for water, which is pure. Every method's barrier is along the path whose top is the lowest found by ωB97M-V, though it may start from a minimum beside that path, and every method's highest free energy is on that same path, which needn't be the lowest by the other methods. These calculations missed their check against measurements. ωB97M-V's barriers are 13 kJ/mol (17%) off on average for molecules in water, and order 49 of 53 clearly different pairs rightly, but its differences are about as far off as the measured ones are large. Against films' etch rates it's 27 kJ/mol (30%) off for Si, Ge and their compounds, and 44 (54%) too low for metals' oxides. It orders only 24 of 35 clear pairs of films rightly, and wrongly makes nitride faster than silica in dilute HF, and Ge slower than Si in H₂O₂."], "members": [{"member": "no further water molecules", "note": "Associative.", "ωB97M-V": 94.9, "PBE0-D3(BJ)": 96.0, "r²SCAN-D4": 85.9, "LC-ωPBE-D3(BJ)": 96.1, "CCSD(T)": 107.5, "ωB97M-V in C-PCM": 101.0}, {"member": "1 further water molecule", "note": "Associative. Its record lists a doubt.", "ωB97M-V": 50.4, "PBE0-D3(BJ)": 52.5, "r²SCAN-D4": 41.5, "LC-ωPBE-D3(BJ)": 53.1, "CCSD(T)": 58.9, "ωB97M-V in C-PCM": 61.3}, {"member": "2 further water molecules", "note": "Associative.", "ωB97M-V": 35.4, "PBE0-D3(BJ)": 38.8, "r²SCAN-D4": 29.1, "LC-ωPBE-D3(BJ)": 41.3, "CCSD(T)": 47.7, "ωB97M-V in C-PCM": 47.9}, {"member": "3 further water molecules", "note": "Associative.", "ωB97M-V": 35.2, "PBE0-D3(BJ)": 38.0, "r²SCAN-D4": 29.0, "LC-ωPBE-D3(BJ)": 38.4, "CCSD(T)": 46.0, "ωB97M-V in C-PCM": 42.0}, {"member": "6 further water molecules", "note": "Associative.", "ωB97M-V": 35.7, "PBE0-D3(BJ)": 42.7, "r²SCAN-D4": 38.7, "LC-ωPBE-D3(BJ)": 46.6, "ωB97M-V in C-PCM": 41.9}], "agreement": {"margin": 4.0, "all methods": {"on_each_member's_sign": {"agree": 5, "disagree": 0}, "on_each_pair's_order": {"agree": 6, "disagree": 1, "too_close_to_tell": 3}}, "PBE0-D3(BJ) against ωB97M-V": {"on_each_member's_sign": {"agree": 5, "disagree": 0}, "on_each_pair's_order": {"agree": 7, "disagree": 0, "too_close_to_tell": 3}, "mean_difference": 3.28, "mean_absolute_difference_as_percent_of_the_mean_size": 6.5, "mean_absolute_difference_in_changes_between_members_as_percent_of_their_mean_size": 9.7}, "r²SCAN-D4 against ωB97M-V": {"on_each_member's_sign": {"agree": 5, "disagree": 0}, "on_each_pair's_order": {"agree": 6, "disagree": 0, "too_close_to_tell": 4}, "mean_difference": -5.48, "mean_absolute_difference_as_percent_of_the_mean_size": 13.3, "mean_absolute_difference_in_changes_between_members_as_percent_of_their_mean_size": 19.9}, "LC-ωPBE-D3(BJ) against ωB97M-V": {"on_each_member's_sign": {"agree": 5, "disagree": 0}, "on_each_pair's_order": {"agree": 7, "disagree": 0, "too_close_to_tell": 3}, "mean_difference": 4.78, "mean_absolute_difference_as_percent_of_the_mean_size": 9.5, "mean_absolute_difference_in_changes_between_members_as_percent_of_their_mean_size": 16.8}, "ωB97M-V in C-PCM against ωB97M-V": {"on_each_member's_sign": {"agree": 5, "disagree": 0}, "on_each_pair's_order": {"agree": 7, "disagree": 0, "too_close_to_tell": 3}, "mean_difference": 8.5, "mean_absolute_difference_as_percent_of_the_mean_size": 16.9, "mean_absolute_difference_in_changes_between_members_as_percent_of_their_mean_size": 13.0}, "CCSD(T) against ωB97M-V": {"on_each_member's_sign": {"agree": 4, "disagree": 0}, "on_each_pair's_order": {"agree": 5, "disagree": 0, "too_close_to_tell": 1}, "mean_difference": 11.0, "mean_absolute_difference_as_percent_of_the_mean_size": 20.5, "mean_absolute_difference_in_changes_between_members_as_percent_of_their_mean_size": 7.1}}}, {"quantity": "the path's highest free energy above the separate reactants at 25 °C, in kJ/mol", "methods_and_checks": ["Each cluster is a free molecule, whose name gives the bond that breaks after a dash, or as atoms 1 and 2 of its SMILES, and one step's rate isn't a film's etch rate. The functionals' values are def2-TZVPD single points by PySCF 2.15.1, in SMD water unless another continuum is named, on B3LYP-D4's structures, which a learned potential proposed, and with B3LYP-D4's vibrations. Any CCSD(T) is Psi4 1.11's DLPNO, with MP2's correction to the basis limit and ωB97M-V's solvation. The separate reactants are the cluster alone, and the etchant with its waters, each at 1 mol/L but for water, which is pure. Every method's barrier is along the path whose top is the lowest found by ωB97M-V, though it may start from a minimum beside that path, and every method's highest free energy is on that same path, which needn't be the lowest by the other methods. These calculations missed their check against measurements. ωB97M-V's barriers are 13 kJ/mol (17%) off on average for molecules in water, and order 49 of 53 clearly different pairs rightly, but its differences are about as far off as the measured ones are large. Against films' etch rates it's 27 kJ/mol (30%) off for Si, Ge and their compounds, and 44 (54%) too low for metals' oxides. It orders only 24 of 35 clear pairs of films rightly, and wrongly makes nitride faster than silica in dilute HF, and Ge slower than Si in H₂O₂."], "members": [{"member": "no further water molecules", "ωB97M-V": 94.9, "PBE0-D3(BJ)": 96.0, "r²SCAN-D4": 85.9, "LC-ωPBE-D3(BJ)": 96.1, "CCSD(T)": 107.5, "ωB97M-V in C-PCM": 101.0}, {"member": "1 further water molecule", "ωB97M-V": 50.4, "PBE0-D3(BJ)": 52.5, "r²SCAN-D4": 41.5, "LC-ωPBE-D3(BJ)": 53.1, "CCSD(T)": 58.9, "ωB97M-V in C-PCM": 61.3}, {"member": "2 further water molecules", "ωB97M-V": 35.4, "PBE0-D3(BJ)": 38.8, "r²SCAN-D4": 29.1, "LC-ωPBE-D3(BJ)": 41.3, "CCSD(T)": 47.7, "ωB97M-V in C-PCM": 47.9}, {"member": "3 further water molecules", "ωB97M-V": 35.2, "PBE0-D3(BJ)": 38.0, "r²SCAN-D4": 29.0, "LC-ωPBE-D3(BJ)": 38.4, "CCSD(T)": 46.0, "ωB97M-V in C-PCM": 42.0}, {"member": "6 further water molecules", "ωB97M-V": 35.7, "PBE0-D3(BJ)": 42.7, "r²SCAN-D4": 34.3, "LC-ωPBE-D3(BJ)": 46.6, "ωB97M-V in C-PCM": 41.9}], "agreement": {"margin": 4.0, "all methods": {"on_each_member's_sign": {"agree": 5, "disagree": 0}, "on_each_pair's_order": {"agree": 7, "disagree": 1, "too_close_to_tell": 2}}, "PBE0-D3(BJ) against ωB97M-V": {"on_each_member's_sign": {"agree": 5, "disagree": 0}, "on_each_pair's_order": {"agree": 7, "disagree": 0, "too_close_to_tell": 3}, "mean_difference": 3.28, "mean_absolute_difference_as_percent_of_the_mean_size": 6.5, "mean_absolute_difference_in_changes_between_members_as_percent_of_their_mean_size": 9.7}, "r²SCAN-D4 against ωB97M-V": {"on_each_member's_sign": {"agree": 5, "disagree": 0}, "on_each_pair's_order": {"agree": 7, "disagree": 0, "too_close_to_tell": 3}, "mean_difference": -6.36, "mean_absolute_difference_as_percent_of_the_mean_size": 12.6, "mean_absolute_difference_in_changes_between_members_as_percent_of_their_mean_size": 13.3}, "LC-ωPBE-D3(BJ) against ωB97M-V": {"on_each_member's_sign": {"agree": 5, "disagree": 0}, "on_each_pair's_order": {"agree": 7, "disagree": 0, "too_close_to_tell": 3}, "mean_difference": 4.78, "mean_absolute_difference_as_percent_of_the_mean_size": 9.5, "mean_absolute_difference_in_changes_between_members_as_percent_of_their_mean_size": 16.8}, "ωB97M-V in C-PCM against ωB97M-V": {"on_each_member's_sign": {"agree": 5, "disagree": 0}, "on_each_pair's_order": {"agree": 7, "disagree": 0, "too_close_to_tell": 3}, "mean_difference": 8.5, "mean_absolute_difference_as_percent_of_the_mean_size": 16.9, "mean_absolute_difference_in_changes_between_members_as_percent_of_their_mean_size": 13.0}, "CCSD(T) against ωB97M-V": {"on_each_member's_sign": {"agree": 4, "disagree": 0}, "on_each_pair's_order": {"agree": 5, "disagree": 0, "too_close_to_tell": 1}, "mean_difference": 11.0, "mean_absolute_difference_as_percent_of_the_mean_size": 20.5, "mean_absolute_difference_in_changes_between_members_as_percent_of_their_mean_size": 7.1}}}]}